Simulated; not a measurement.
{"material": "R-3m PtTe(0001) on R-3 CaPdF₆(01-12)", "family": "metals on semiconductors and insulators", "design": {"substrate": "CaPdF6", "film": "PtTe", "fit": 1}, "method": "One abrupt interface between two stoichiometric slabs in vacuum, at 0 K, with the film strained to the substrate. Indices are on the axes of each space group's standard setting. Each crystal was relaxed beforehand in r²SCAN+rVV10 in VASP. The learned potential PET-MAD ranked its faces and endings, and with D3 chose the arrangement, and but for magnetic metals and some other magnets set the film's thinning and inner displacements and each slab's far face, which DFT holds as they are. r²SCAN+rVV10 in our DFT code (PAW, 480 eV, dipole correction) relaxed up to 6 Å on each side of the interface, and the same atoms of each slab alone, for up to three pairs of endings. The values are those of the pair with the highest work of separation less the cost of its two cuts, which is the potential's less what the bare slabs gain in DFT. Band edges are those of the unstrained bulk crystals in HSE06, plus any spin–orbit shift from r²SCAN in VASP, lined up by the atoms' potentials in each slab's middle, and followed to the interface along any field there.", "check_against_measurements": {"summary": "The barriers were compared with published measurements on 249 pairs, whatever face was measured and with a pair's two barriers related by its measured gap, and were 0.45 eV off for electrons and 0.53 for holes (root mean square), with the largest misses on wide gaps. Their differences between two substrates under one metal beat predicting none, though for electrons only narrowly without the gaps of over 5 eV, but those between two metals on one substrate didn't: they were 0.44 eV off against 0.38, though 70% of those measured at 0.2 eV or more had the right sign. The works were compared with those of 62 pairs, mostly from liquid drops on ceramics or glass and then raised by 28% (the median by which the solid metals' calculated surface energies exceed their liquids' measured surface tensions), and were 0.76 J/m² too high on average, most of all on nitrides, SiC and diamond, and their differences were worse than predicting none (1.04 against 0.54 J/m²). The dipole is unchecked. Where two metals' barriers were calculated to differ by 0.65 eV or more, the measured difference was typically a third of that, so a ranking of metals is the calculation's, and may not hold in real contacts. The 25 electron barriers that were calculated at 0.6 eV or less, with 1.5 eV or more for holes, were 0.5 eV too low on average. About a fifth of the library was added after this comparison: most of its magnets, ordered alloys and semimetals, every crystal of over 24 atoms, and those with Pr, Nd or a noble gas. Eleven electron barriers with those metals, seven of them Cr's, were then 0.77 eV off, or 0.43 without Cr on BN, which was 2.2 eV too low. Three more were stopped unfinished.", "properties": {"electron barrier": {"bar": "missed, with an error in a change of substrate of 0.63 eV, against a bar of 0.40 and 1.31 for predicting no change", "least_change_taken_as_resolved": "0.65 eV"}, "hole barrier": {"bar": "missed, with an error in a change of substrate of 0.80 eV, against a bar of 0.40 and 1.71 for predicting no change", "least_change_taken_as_resolved": "0.8 eV"}}, "failed": {"a barrier's change between two metals on one substrate": "an error of 0.44 eV, against a bar of 0.40 and 0.38 for predicting no change", "work of separation": "an error in a change of 1.04 J/m², against a bar of 0.45 and 0.54 for predicting no change"}}, "known_limit": "Against measurements of liquid metals on crystals with a gap, this method's works of separation did worse than predicting no change. They are those of ideal, clean faces, and can be many times the measured ones, above all on diamond, SiC and nitrides. Our DFT code often warns that a k-mesh, which is shifted off Γ, lacks the crystal's symmetry. For 107 bulk crystals with that warning, the HSE06 gaps were within 0.1 eV of VASP's. Its effect on the slabs is untested.", "warnings": ["Nothing tests whether the two crystals would react, or whether this interface could be grown. Other faces, endings or oxygen contents can give very different values."], "caution": "Some of these results are doubtful; see the notes after them.", "substrate": {"formula": "CaPdF6", "space_group": "R-3", "lattice_lengths_A": [5.058, 5.058, 14.7], "face": "(01-12)", "cells_in_the_ending": 1, "outer_planes_before_relaxing": "F, F₂ at 1.0 Å, CaPd at 1.7 Å, F₂ at 2.3 Å", "hse06_gap_eV": 4.43, "r2scan_rvv10_gap_without_spin_orbit_coupling_eV": 2.65, "spin_orbit_coupling_included": true, "bare_ionisation_energy_eV": 10.04, "bare_electron_affinity_eV": 5.6}, "film": {"formula": "PtTe", "space_group": "R-3m", "lattice_lengths_A": [3.96, 3.96, 20.328], "face": "(0001)", "cells_in_the_ending": 1, "outer_planes_before_relaxing": "Te, Pt at 1.2 Å, Pt at 2.7 Å", "note": "The lattice lengths are the unstrained crystal's, and the bare levels the strained film's.", "bare_work_function_eV": 4.7}, "fit": "9 cells of PtTe(0001) on 4 of CaPdF₆(01-12), with [11-20] along [01-1-1], in 115.4 Å² and 232 atoms; the film is strained by −1.7% and −4.0% in the plane and +4.2% along its normal", "values": {"electron_barrier_eV": 0.68, "hole_barrier_eV": 3.75, "work_of_separation_J_per_m2": 0.34, "shortest_distance_across_A": 2.55, "interface_dipole_eV": -1.59}, "standard_errors": {}, "definitions": {"electron_barrier_eV": "The substrate's conduction edge less the Fermi level.", "hole_barrier_eV": "The Fermi level less the substrate's valence edge.", "work_of_separation_J_per_m2": "The energy to part the interface into two relaxed slabs, with the film still strained.", "shortest_distance_across_A": "The shortest distance between an atom of the substrate and one of the film.", "interface_dipole_eV": "How far joining raises the film's levels against the substrate's, from where a common vacuum level puts them."}, "search": ["the learned potential PET-MAD, with D3's dispersion, relaxed 32 placings, and has a work of separation of 0.66 J/m² for this one", "CaPdF₆ ends, before relaxing and in one cell of its face, in F, F₂ at 1.0 Å, CaPd at 1.7 Å, F₂ at 2.3 Å", "PtTe ends, before relaxing and in one cell of its face, in Te, Pt at 1.2 Å, Pt at 2.7 Å"], "other_endings": [], "bonding": "shortest distance across 2.55 Å (Te–F, the film's atom first); contacts within 1.17 times their covalent radii and 0.7 Å of both atoms' shortest: none", "structure": {"cell_A": [[0.0, 11.409, 0.0], [-10.116, -5.704, 0.0], [0.0, 0.0, 44.8]], "symbols": "F F F Ca Pd F F F F F F Ca Pd F F F F F F Ca Pd F F F F F F Ca Pd F F F F F F Ca Pd F F F F F F Ca Pd F F F F F F Ca Pd F F F F F F Ca Pd F F F F F F Ca Pd F F F F F F Ca Pd F F F F F F Ca Pd F F F F F F Ca Pd F F F F F F Ca Pd F F F F F F Ca Pd F F F F F F Ca Pd F F F F F F Ca Pd F F F F F F Ca Pd F F F F F F Ca Pd F F F F F F Ca Pd F F F F F F Ca Pd F F F Te Pt Pt Te Te Pt Pt Te Te Pt Pt Te Te Pt Pt Te Te Pt Pt Te Te Pt Pt Te Te Pt Pt Te Te Pt Pt Te Te Pt Pt Te Te Pt Pt Te Te Pt Pt Te Te Pt Pt Te Te Pt Pt Te Te Pt Pt Te Te Pt Pt Te Te Pt Pt Te Te Pt Pt Te Te Pt Pt Te", "substrate_atoms": 160, "positions_from_the_learned_potential_A": [[-1.62, 5.68, 6.53], [-4.02, 0.58, 7.55], [-3.2, 3.66, 7.53], [-4.96, 2.44, 8.29], [-2.48, 5.33, 8.17], [-1.78, 1.29, 8.81], [-0.94, 4.36, 8.78], [-3.33, 4.96, 9.88], [-4.17, 2.14, 10.32], [-1.53, 2.76, 11.32], [-0.69, 0.16, 11.37], [-2.53, 4.68, 11.99], [-5.06, 1.83, 11.99], [-4.37, 3.51, 12.6], [-3.51, 0.91, 12.65], [-0.86, 1.52, 13.68], [-1.67, 4.38, 14.07], [-4.07, 4.99, 15.09], [-3.22, 2.39, 15.14], [-5.06, 1.22, 15.75], [-2.53, 4.07, 15.75], [-1.84, 0.04, 16.37], [-0.99, 3.15, 16.41], [-3.38, 3.76, 17.44], [-4.2, 0.92, 17.83], [-1.54, 1.53, 18.86], [-0.69, 4.64, 18.91], [-2.53, 3.46, 19.46], [-5.07, 0.6, 19.51], [-4.29, 2.22, 20.21], [-3.62, 5.31, 20.38], [-1.02, 0.37, 21.13], [-1.83, 3.37, 21.68], [-3.39, 3.91, 23.79], [-2.74, 1.22, 23.19], [-4.55, -0.02, 22.74], [-1.78, 2.86, 23.53], [-0.8, 4.47, 23.96], [-0.17, 1.84, 23.39], [-1.64, 2.38, 25.41], [-1.62, -0.03, 6.53], [-4.02, 6.28, 7.55], [-3.2, 9.36, 7.53], [-4.96, 8.15, 8.29], [-2.48, -0.38, 8.17], [-1.78, 6.99, 8.81], [-0.94, 10.07, 8.78], [-3.33, -0.74, 9.88], [-4.17, 7.84, 10.32], [-1.53, 8.47, 11.32], [-0.69, 5.86, 11.37], [-2.53, -1.02, 11.99], [-5.06, 7.53, 11.99], [-4.37, -2.2, 12.6], [-3.51, 6.61, 12.65], [-0.86, 7.22, 13.68], [-1.67, 10.08, 14.07], [-4.07, -0.71, 15.09], [-3.22, 8.1, 15.14], [-5.06, 6.92, 15.75], [-2.53, 9.78, 15.75], [-1.84, 5.75, 16.37], [-0.99, 8.86, 16.41], [-3.38, 9.47, 17.44], [-4.2, 6.62, 17.83], [-1.54, 7.23, 18.86], [-0.69, 10.34, 18.91], [-2.51, 9.18, 19.49], [-5.06, 6.31, 19.51], [-4.25, 7.93, 20.17], [-3.63, -0.39, 20.41], [-0.96, 6.04, 21.14], [-1.37, 9.1, 21.67], [-3.48, -1.86, 23.27], [-2.79, 6.95, 22.79], [-4.53, 5.59, 22.78], [-1.87, 8.51, 23.44], [-0.96, 10.08, 24.15], [-0.29, 7.45, 23.72], [-2.41, 7.96, 25.2], [-6.68, -0.03, 6.53], [-9.08, 6.28, 7.55], [-8.26, -2.05, 7.53], [-10.02, -3.26, 8.29], [-7.54, -0.38, 8.17], [-6.84, 6.99, 8.81], [-6.0, -1.34, 8.78], [-8.38, -0.74, 9.88], [-9.23, -3.57, 10.32], [-6.59, -2.94, 11.32], [-5.75, 5.86, 11.37], [-7.59, -1.02, 11.99], [0.0, 1.83, 11.99], [-9.43, -2.2, 12.6], [-8.57, -4.8, 12.65], [-5.91, 7.22, 13.68], [-6.73, -1.32, 14.07], [-9.13, -0.71, 15.09], [-8.28, -3.31, 15.14], [0.0, 1.22, 15.75], [-7.59, -1.63, 15.75], [-6.9, 5.75, 16.37], [-6.04, -2.55, 16.41], [-8.44, -1.94, 17.44], [-9.26, -4.79, 17.83], [-6.6, 7.23, 18.86], [-5.75, -1.07, 18.91], [-7.58, -2.25, 19.52], [-0.03, 0.62, 19.51], [-9.42, -3.43, 20.18], [-8.65, -0.35, 20.34], [-5.98, 5.96, 21.17], [-6.28, -2.72, 21.5], [-8.49, -1.97, 22.54], [-7.84, 6.77, 22.78], [-9.68, 5.51, 22.66], [-7.02, -2.97, 23.25], [-6.17, -1.3, 23.8], [-5.52, 7.38, 23.91], [-7.9, -3.08, 24.97], [-6.68, 5.68, 6.53], [-9.08, 0.58, 7.55], [-8.26, 3.66, 7.53], [-10.02, 2.44, 8.29], [-7.54, 5.33, 8.17], [-6.84, 1.29, 8.81], [-6.0, 4.36, 8.78], [-8.38, 4.96, 9.88], [-9.23, 2.14, 10.32], [-6.59, 2.76, 11.32], [-5.75, 0.16, 11.37], [-7.59, 4.68, 11.99], [0.0, 7.53, 11.99], [-9.43, 3.51, 12.6], [-8.57, 0.91, 12.65], [-5.91, 1.52, 13.68], [-6.73, 4.38, 14.07], [-9.13, 4.99, 15.09], [-8.28, 2.39, 15.14], [0.0, 6.92, 15.75], [-7.59, 4.07, 15.75], [-6.9, 0.04, 16.37], [-6.04, 3.15, 16.41], [-8.44, 3.76, 17.44], [-9.26, 0.92, 17.83], [-6.6, 1.53, 18.86], [-5.75, 4.64, 18.91], [-7.57, 3.47, 19.5], [-0.02, 6.32, 19.5], [-9.37, 2.25, 20.2], [-8.7, 5.31, 20.38], [-6.02, 0.28, 21.15], [-6.34, 3.1, 21.64], [-8.55, 3.66, 22.91], [-7.68, 1.06, 22.97], [-9.54, -0.04, 22.63], [-6.94, 2.76, 23.43], [-6.16, 4.45, 23.95], [-5.35, 1.77, 23.94], [-7.62, 2.46, 25.23], [-5.45, -1.46, 38.27], [-3.22, -1.46, 36.94], [-4.37, 8.04, 35.41], [-2.15, 8.04, 34.07], [-3.29, -1.44, 31.32], [-4.42, 8.06, 30.0], [-5.57, -1.44, 28.43], [-3.35, -1.46, 27.1], [-5.45, 2.34, 38.27], [-3.22, 2.34, 36.94], [-4.37, 0.44, 35.41], [-2.15, 0.44, 34.07], [-3.26, 2.33, 31.33], [-4.43, 0.46, 29.97], [-5.65, 2.34, 28.47], [-3.43, 2.34, 27.16], [-5.45, 6.14, 38.27], [-3.22, 6.14, 36.94], [-4.37, 4.24, 35.41], [-2.15, 4.24, 34.07], [-3.28, 6.13, 31.3], [-4.43, 4.2, 30.0], [-5.55, 6.12, 28.48], [-3.35, 6.13, 27.11], [-8.82, 0.44, 38.27], [-6.6, 0.44, 36.94], [-7.74, -1.46, 35.41], [-5.52, -1.46, 34.07], [-6.66, 0.44, 31.29], [-7.81, -1.46, 29.96], [-8.96, 0.45, 28.41], [-6.73, 0.44, 27.08], [-8.82, 4.24, 38.27], [-6.6, 4.24, 36.94], [-7.74, 2.34, 35.41], [-5.52, 2.34, 34.07], [-6.66, 4.23, 31.32], [-7.87, 2.35, 30.01], [-8.97, 4.25, 28.43], [-6.73, 4.26, 27.14], [-8.82, -3.37, 38.27], [-6.6, -3.37, 36.94], [-7.74, 6.14, 35.41], [-5.52, 6.14, 34.07], [-6.66, -3.36, 31.3], [-7.8, 6.14, 29.98], [-8.94, -3.38, 28.42], [-6.68, -3.38, 27.16], [-2.07, 8.04, 38.27], [-9.97, 2.34, 36.94], [-1.0, 6.14, 35.41], [-8.89, 0.44, 34.07], [-10.08, 2.34, 31.32], [-1.06, 6.14, 29.96], [-2.21, 8.05, 28.44], [-10.11, 2.35, 27.08], [-2.07, 0.44, 38.27], [-9.97, -5.27, 36.94], [-1.0, 9.94, 35.41], [-8.89, 4.24, 34.07], [-10.02, -5.27, 31.3], [-1.08, 9.95, 29.96], [-2.2, 0.45, 28.42], [-10.1, -5.26, 27.08], [-2.07, 4.24, 38.27], [-9.97, -1.46, 36.94], [-1.0, 2.34, 35.41], [-8.89, -3.37, 34.07], [-10.02, -1.46, 31.3], [-1.04, 2.33, 29.97], [-2.2, 4.22, 28.44], [-10.1, -1.47, 27.11]], "relaxed_positions_A": [[-1.62, 5.68, 6.53], [-4.02, 0.58, 7.55], [-3.2, 3.66, 7.53], [-4.96, 2.44, 8.29], [-2.48, 5.33, 8.17], [-1.78, 1.29, 8.81], [-0.94, 4.36, 8.78], [-3.33, 4.96, 9.88], [-4.17, 2.14, 10.32], [-1.53, 2.76, 11.32], [-0.69, 0.16, 11.37], [-2.53, 4.68, 11.99], [-5.06, 1.83, 11.99], [-4.37, 3.51, 12.6], [-3.51, 0.91, 12.65], [-0.86, 1.52, 13.68], [-1.67, 4.38, 14.07], [-4.07, 4.99, 15.09], [-3.22, 2.39, 15.14], [-5.06, 1.22, 15.75], [-2.53, 4.07, 15.75], [-1.84, 0.04, 16.37], [-0.99, 3.15, 16.41], [-3.38, 3.76, 17.44], [-4.2, 0.92, 17.83], [-1.54, 1.53, 18.86], [-0.69, 4.64, 18.91], [-2.51, 3.45, 19.51], [-5.05, 0.59, 19.53], [-4.27, 2.21, 20.21], [-3.59, 5.26, 20.42], [-1.01, 0.38, 21.13], [-1.78, 3.37, 21.64], [-3.39, 3.88, 23.76], [-2.72, 1.19, 23.16], [-4.56, -0.03, 22.78], [-1.77, 2.85, 23.52], [-0.8, 4.47, 23.96], [-0.15, 1.85, 23.37], [-1.68, 2.36, 25.38], [-1.62, -0.03, 6.53], [-4.02, 6.28, 7.55], [-3.2, 9.36, 7.53], [-4.96, 8.15, 8.29], [-2.48, -0.38, 8.17], [-1.78, 6.99, 8.81], [-0.94, 10.07, 8.78], [-3.33, -0.74, 9.88], [-4.17, 7.84, 10.32], [-1.53, 8.47, 11.32], [-0.69, 5.86, 11.37], [-2.53, -1.02, 11.99], [-5.06, 7.53, 11.99], [-4.37, -2.2, 12.6], [-3.51, 6.61, 12.65], [-0.86, 7.22, 13.68], [-1.67, 10.08, 14.07], [-4.07, -0.71, 15.09], [-3.22, 8.1, 15.14], [-5.06, 6.92, 15.75], [-2.53, 9.78, 15.75], [-1.84, 5.75, 16.37], [-0.99, 8.86, 16.41], [-3.38, 9.47, 17.44], [-4.2, 6.62, 17.83], [-1.54, 7.23, 18.86], [-0.69, 10.34, 18.91], [-2.47, 9.17, 19.56], [-5.04, 6.3, 19.53], [-4.22, 7.92, 20.16], [-3.6, -0.44, 20.46], [-0.94, 6.05, 21.14], [-1.35, 9.12, 21.65], [-3.48, -1.88, 23.24], [-2.79, 6.95, 22.72], [-4.52, 5.58, 22.81], [-1.88, 8.49, 23.43], [-0.96, 10.06, 24.16], [-0.29, 7.44, 23.68], [-2.44, 7.9, 25.15], [-6.68, -0.03, 6.53], [-9.08, 6.28, 7.55], [-8.26, -2.05, 7.53], [-10.02, -3.26, 8.29], [-7.54, -0.38, 8.17], [-6.84, 6.99, 8.81], [-6.0, -1.34, 8.78], [-8.38, -0.74, 9.88], [-9.23, -3.57, 10.32], [-6.59, -2.94, 11.32], [-5.75, 5.86, 11.37], [-7.59, -1.02, 11.99], [0.0, 1.83, 11.99], [-9.43, -2.2, 12.6], [-8.57, -4.8, 12.65], [-5.91, 7.22, 13.68], [-6.73, -1.32, 14.07], [-9.13, -0.71, 15.09], [-8.28, -3.31, 15.14], [0.0, 1.22, 15.75], [-7.59, -1.63, 15.75], [-6.9, 5.75, 16.37], [-6.04, -2.55, 16.41], [-8.44, -1.94, 17.44], [-9.26, -4.79, 17.83], [-6.6, 7.23, 18.86], [-5.75, -1.07, 18.91], [-7.55, -2.26, 19.58], [-0.01, 0.61, 19.52], [-9.4, -3.43, 20.17], [-8.63, -0.37, 20.35], [-5.96, 5.96, 21.17], [-6.25, -2.72, 21.48], [-8.48, -1.98, 22.48], [-7.84, 6.76, 22.73], [-9.71, 5.5, 22.7], [-7.02, -2.99, 23.23], [-6.18, -1.33, 23.8], [-5.53, 7.36, 23.89], [-7.91, -3.12, 24.91], [-6.68, 5.68, 6.53], [-9.08, 0.58, 7.55], [-8.26, 3.66, 7.53], [-10.02, 2.44, 8.29], [-7.54, 5.33, 8.17], [-6.84, 1.29, 8.81], [-6.0, 4.36, 8.78], [-8.38, 4.96, 9.88], [-9.23, 2.14, 10.32], [-6.59, 2.76, 11.32], [-5.75, 0.16, 11.37], [-7.59, 4.68, 11.99], [0.0, 7.53, 11.99], [-9.43, 3.51, 12.6], [-8.57, 0.91, 12.65], [-5.91, 1.52, 13.68], [-6.73, 4.38, 14.07], [-9.13, 4.99, 15.09], [-8.28, 2.39, 15.14], [0.0, 6.92, 15.75], [-7.59, 4.07, 15.75], [-6.9, 0.04, 16.37], [-6.04, 3.15, 16.41], [-8.44, 3.76, 17.44], [-9.26, 0.92, 17.83], [-6.6, 1.53, 18.86], [-5.75, 4.64, 18.91], [-7.53, 3.45, 19.58], [0.0, 6.32, 19.51], [-9.35, 2.26, 20.19], [-8.68, 5.28, 20.41], [-6.01, 0.27, 21.16], [-6.33, 3.11, 21.61], [-8.55, 3.66, 22.88], [-7.68, 1.05, 22.94], [-9.53, -0.06, 22.66], [-6.94, 2.76, 23.42], [-6.17, 4.45, 23.94], [-5.35, 1.78, 23.94], [-7.66, 2.47, 25.18], [-5.41, -1.4, 38.37], [-3.19, -1.4, 37.04], [-4.33, 8.1, 35.51], [-2.11, 8.1, 34.17], [-3.29, -1.45, 31.34], [-4.44, 8.06, 30.04], [-5.56, -1.42, 28.49], [-3.36, -1.44, 27.13], [-5.41, 2.4, 38.37], [-3.19, 2.4, 37.04], [-4.33, 0.5, 35.51], [-2.11, 0.5, 34.17], [-3.26, 2.33, 31.37], [-4.42, 0.47, 30.02], [-5.66, 2.34, 28.51], [-3.43, 2.33, 27.23], [-5.41, 6.2, 38.37], [-3.19, 6.2, 37.04], [-4.33, 4.3, 35.51], [-2.11, 4.3, 34.17], [-3.29, 6.13, 31.32], [-4.43, 4.2, 30.03], [-5.54, 6.12, 28.52], [-3.36, 6.13, 27.14], [-8.78, 0.5, 38.37], [-6.56, 0.5, 37.04], [-7.7, -1.4, 35.51], [-5.48, -1.4, 34.17], [-6.67, 0.44, 31.33], [-7.8, -1.47, 30.01], [-8.94, 0.45, 28.46], [-6.72, 0.43, 27.13], [-8.78, 4.3, 38.37], [-6.56, 4.3, 37.04], [-7.7, 2.4, 35.51], [-5.48, 2.4, 34.17], [-6.67, 4.24, 31.35], [-7.86, 2.35, 30.05], [-8.96, 4.26, 28.47], [-6.73, 4.27, 27.19], [-8.78, -3.31, 38.37], [-6.56, -3.31, 37.04], [-7.7, 6.2, 35.51], [-5.48, 6.2, 34.17], [-6.66, -3.36, 31.36], [-7.79, 6.15, 30.02], [-8.96, -3.37, 28.45], [-6.68, -3.37, 27.26], [-2.04, 8.1, 38.37], [-9.93, 2.4, 37.04], [-0.96, 6.2, 35.51], [-8.85, 0.5, 34.17], [-10.07, 2.34, 31.36], [-1.06, 6.15, 29.99], [-2.23, 8.05, 28.46], [-10.1, 2.35, 27.16], [-2.04, 0.5, 38.37], [-9.93, -5.21, 37.04], [-0.96, 10.0, 35.51], [-8.85, 4.3, 34.17], [-10.03, -5.27, 31.32], [-1.07, 9.94, 30.01], [-2.19, 0.44, 28.46], [-10.1, -5.27, 27.11], [-2.04, 4.3, 38.37], [-9.93, -1.4, 37.04], [-0.96, 2.4, 35.51], [-8.85, -3.31, 34.17], [-10.03, -1.46, 31.32], [-1.06, 2.35, 30.01], [-2.21, 4.24, 28.46], [-10.1, -1.46, 27.15]], "largest_force_eV_per_A": 0.035}, "notes_on_the_results": {"warnings": ["The joined cell has rearranged, moving an atom of F in CaPdF₆ by 1.8 Å, and another search could end elsewhere.", "Alone, the slab of CaPdF₆ has rearranged, moving an atom of F by 1.4 Å. Its bare levels are that slab's, and the work is measured against it."]}, "run_times": ["structure search with the learned potential PET-MAD and D3 (232 atoms): 593 s on 16 vCPUs (AMD EPYC).", "r²SCAN+rVV10 potentials and edges of a bulk crystal in our DFT code (8 atoms): 11 s on 16 vCPUs (Intel Xeon).", "HSE06 band edges of a bulk crystal in our DFT code (8 atoms): 24 s on 16 vCPUs (AMD EPYC).", "r²SCAN+rVV10 relaxation of a slab in our DFT code, 3 runs (72 to 232 atoms): 133 to 1,095 s each on 16 vCPUs (AMD EPYC, Intel Xeon).", "r²SCAN+rVV10 single point of a slab in our DFT code (232 atoms): 668 s on 60 vCPUs (AMD EPYC).", "r²SCAN+rVV10 single point of a slab in our DFT code, 2 runs (72 to 160 atoms): 113 to 283 s each on 16 vCPUs (AMD EPYC)."]}